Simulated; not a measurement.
{"formula": "Sr5Ti2N6", "space_group": "P-1", "property": "effective masses", "method": {"name": "r²SCAN without spin–orbit coupling or phonons, as the bare bands' conductivity masses, averaged over each edge's carriers at 300 K", "program": "The DFT code and BoltzTraP2 26.3.1", "known_error": "In our tests against HSE06 with spin–orbit coupling, r²SCAN's mean masses were 8% off for the electrons of 12 semiconductors and 13% off for the holes of nine, which were mostly too light."}, "notes": ["A carrier's mass is the harmonic mean over directions.", "The distance to the next band is the least at one k-point, among the states within 0.1 eV of the edge.", "Coordinates of k are in the reciprocal axes of the conventional cell.", "The remaining notes are on the crystal's structure and ground state.", "The gap in r²SCAN is typically 20 to 30% too narrow, by our tests."], "caution": "The crystal's structure or ground state is in some doubt; see the notes after the results.", "structure": {"cell": {"a": 6.194, "b": 9.22, "c": 9.28, "alpha": 106.29, "beta": 103.01, "gamma": 107.67}, "sites": [["Sr", "2i", 0.0352, 0.2096, 0.0392], ["Sr", "2i", 0.1429, 0.3536, 0.4402], ["Sr", "2i", 0.1862, 0.9339, 0.3969], ["Sr", "2i", 0.1872, 0.4922, 0.8554], ["Sr", "2i", 0.4422, 0.0901, 0.871], ["Ti", "2i", 0.4226, 0.6497, 0.3034], ["Ti", "2i", 0.4582, 0.7422, 0.7044], ["N", "2i", 0.2209, 0.6713, 0.136], ["N", "2i", 0.2396, 0.7654, 0.8127], ["N", "2i", 0.2565, 0.0637, 0.1928], ["N", "2i", 0.2587, 0.1912, 0.65], ["N", "2i", 0.2822, 0.6835, 0.4763], ["N", "2i", 0.4503, 0.4344, 0.262]], "relaxed_in": "r²SCAN", "starting_structure": "a guess, made by putting other elements into another crystal's structure, and relaxing or resizing it with learned potentials"}, "values": {"electron_mass_mₑ": 0.65, "electron_masses_by_direction_mₑ": {"at 16° from [1−1−1]": 0.53, "at 3° from [1−11]": 0.66, "at 29° from the normal to the bc plane": 0.8}, "electron_density_of_states_mass_mₑ": 0.63, "effective_density_of_conduction_states_at_300_K_per_cm3": 1.3e+19, "conduction_bottom_at": "Γ", "distance_to_the_next_conduction_band_eV": 0.84, "hole_mass_mₑ": 2.4, "hole_masses_by_direction_mₑ": {"at 3° from [1−11]": 1.4, "at 19° from [10−1]": 2.8, "at 14° from [111]": 5.9}, "hole_density_of_states_mass_mₑ": 3.5, "effective_density_of_valence_states_at_300_K_per_cm3": 1.6e+20, "valence_top_at": "zone-boundary point k = (0, 0.5, −0.5)", "distance_to_the_next_valence_band_eV": 0.08}, "ground_state": {"method": "r²SCAN", "program": "dft", "energy_above_hull_meV_per_atom": 0, "magnetic_order": "none"}, "notes_on_the_results": {"notes": ["The remaining notes are on the crystal's structure and ground state.", "Learned potentials relaxed some other structures of this formula and put them higher, and DFT didn't calculate them, so one may still be lower."]}, "run_times": {"this_property": ["r²SCAN single point with band energies, 5 runs (26 atoms, 24 k-points): from 20 s (bands at 71 k-points) to 73 s (bands at 297 k-points) on 16 vCPUs (AMD EPYC), summing to 3.5 min.", "BoltzTraP2, band interpolation and Boltzmann transport (26 atoms, 6 bands, 592 irreducible k-points): 11 s on 4 vCPUs (AMD EPYC).", "Together these used 56 vCPU-minutes."]}}